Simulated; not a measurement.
{"reaction": "TiCpCl3 + N2H4 → Ti(NH2NH)CpCl2 + HCl", "what": "Protolysis in the gas: the NH2NH of N2H4 takes the place of Cl on Ti, and that leaves with its H.", "abbreviations": {"Cp": "cyclopentadienyl, C5H5"}, "about": "One reaction of two uncharged molecules in the gas. The first is a precursor for atomic layer or chemical vapour deposition, a fragment of one or the product of its earlier exchanges, and the other a co-reactant, etchant, by-product or radical that it may meet. Such reactions run where doses overlap, and are only analogues of those on a surface. The reaction was listed by rule, so the same pair may react faster in another way, and its molecules may never have been made. Each is taken as a monomer, though some, such as BH3 and many of Al's, dimerise. Formulas show which atoms are joined, and no multiple bonds.", "method": {"program": "PySCF 2.15.1, in Gaussian basis sets with density fitting. Elements beyond Kr have scalar-relativistic core potentials, and lighter ones no relativity.", "search": "The learned potential OrbMol-v2 searched each molecule's shapes, conformers and spins. It sought the path from random guesses with the bonds half made, and by drawing the free molecules together, and followed each saddle down on both sides. Isomers of one complex are taken to interconvert freely.", "structures": "The lowest few forms of each molecule and the lowest path's saddles were relaxed in ωB97X-D3(BJ), in def2-TZVP with def2-SVP on C and H. So were that path's intermediates, and the reactants' complex and the deepest one where the potential binds them by over 34 kJ/mol, in one whole spin. That functional also gave the harmonic vibrations (by finite differences), the dipoles, the Mayer bond orders and the Hirshfeld charges, whose free atoms are spherical, spin-restricted Hartree–Fock ones.", "energies": "Single points on those structures in def2-TZVPD, with no counterpoise correction. ωB97M-V is the main method, and each molecule has the spin that is lowest in it. Open shells are unrestricted, and so is a singlet saddle, pair's complex or molecule with a partly filled d shell, where ωB97X-D3(BJ) finds that lower. Those states were tested for stability only in that functional, from which the others start. The d⁰ molecules of Cr, Ru and Os were tested too, unless a doubt says otherwise, but are taken as open shells only where all four functionals prefer that by 8 kJ/mol or more, since exact exchange favours it. Other singlet molecules are restricted and untested. r²SCAN has no exact exchange, and usually puts barriers too low. Spin–orbit coupling is left out, but for the levels of free O, OH and halogen atoms, which are from separate first-order PBE0 runs in our DFT code.", "CCSD(T)": "On restricted Hartree–Fock orbitals with a frozen core, in def2-TZVPP, plus MP2's change on going to def2-QZVPP. It isn't extrapolated to a complete basis. Transition metals' outer s and p shells, and the d shells of Ga to Br and In to I, are correlated in these valence bases with no counterpoise correction, which overbinds their saddles and complexes (by up to 26 kJ/mol, or 39%, in a few tests in MP2).", "thermal_terms": "Ideal gases at 1 bar, of rigid rotors with unscaled harmonic vibrations, each in one conformer. The entropy of modes under about 100 cm⁻¹ is damped by Grimme's formula. All the methods share these terms.", "rates": "Transition-state theory from the free reactants over each saddle, with Eckart's tunnelling. That is in series with their meeting, as hard spheres 5 Å across, and with the products' parting, by detailed balance with such a meeting (or for a single product, with its falling apart at kT/h). They're forward rates, in the limit of high pressure, with any complex in a steady state. An error of 10 kJ/mol changes one eightfold at 300 °C. The shared entropies' error can be tenfold too, and isn't in the spread."}, "known_errors": ["Against measurements on small molecules, ωB97M-V missed three of our five marks. Its reaction enthalpies are off by 7 kJ/mol on average (8%) in 27 cases with no transition metal, which passed, and by 20 (24%) in 14 with one, which missed. Its 16 rates of abstraction are off threefold on average, which passed. Its 12 other rates are off twentyfold, and their changes between like cases by 106%, which missed. The worst are its only two of transition metals: Ti(NMe2)4 with NH3 is ten million times too slow, for no known reason, and Fe(CO)4 with H2, which changes spin, 20,000 times too fast. Its 20 activation energies are off by 7 kJ/mol (42%), which missed. In that order CCSD(T), which lacks that Ti case, is off by 6%, 16%, elevenfold, eightfold and 21%. Four more cases have no calculated rate. Nearly all the rates are of silanes and germanes, and none is of Mo, W, Ru, Rh or Ir, nor of an exchange between centres, a silylation, an addition to an oxo or a transfer of O.", "In 47 random cases with a rate, most of them small, a separate search from other random starts gave one over ten times higher in 1 (2%), by 300,000 times, and over ten times lower in 2.", "DFT refines only the potential's lowest saddle for a stage, unless that fails. "], "molecules": {"TiCpCl3": {"spin": "singlet", "reacting_bonds": ["Ti–Cl 2.21 Å, order 1.14"], "dipole_D": 4.82, "symmetry_number": 1}, "N2H4": {"spin": "singlet", "reacting_bonds": ["H–N 1.02 Å, order 0.99"], "dipole_D": 2.04, "symmetry_number": 2}, "Ti(NH2NH)CpCl2": {"spin": "singlet", "reacting_bonds": ["Ti–N 1.85 Å, order 1.06; summed over that group's 2 donor atoms, 1.51"], "dipole_D": 4.86, "symmetry_number": 1}, "HCl": {"spin": "singlet", "reacting_bonds": ["H–Cl 1.28 Å, order 0.99"], "dipole_D": 1.26, "symmetry_number": 1}}, "reaction_enthalpy_at_298_K_kJ_mol": {"ωB97M-V": 11.6, "PW6B95-D3(BJ)": 14.5, "PBE0-D3(BJ)": 16.4, "r²SCAN-D4": 16.0, "CCSD(T)": 9.4, "range": "7.0 kJ/mol, 52% of their mean size", "signs": "agree"}, "of_which_zero_point_kJ_mol": -11.2, "reaction_entropy_at_298_K_J_mol_K": -42.4, "ωB97M-V_reaction_free_energy_at_1_bar_kJ_mol": {"100 °C": 27.3, "200 °C": 31.1, "300 °C": 34.7, "400 °C": 38.2}, "rates": {"°C": [100, 200, 300, 400], "log10_rate_constant_cm3_per_molecule_and_s": {"ωB97M-V": [-17.3, -17.0, -16.9, -16.7], "PW6B95-D3(BJ)": [-17.6, -17.3, -17.1, -16.9], "PBE0-D3(BJ)": [-16.7, -16.6, -16.5, -16.4], "r²SCAN-D4": [-16.7, -16.6, -16.5, -16.4], "range": [0.9, 0.7, 0.6, 0.5]}, "ωB97M-V_log10_chance_per_collision": [-7.9, -7.7, -7.6, -7.5], "ωB97M-V_limited_at_300_°C_by": "a saddle", "ωB97M-V_tunnelling_factor_at_the_highest_saddle": [1.0, 1.0, 1.0, 1.0]}, "doubts": ["Some of these results are doubtful; see the notes after them."], "notes_on_the_results": {"doubts": ["A stage of the singlet path has no saddle in DFT, and its rate takes that stage to be no bottleneck."]}, "run_times": ["search over shapes, conformers and spins, with the learned potential OrbMol-v2, 4 runs (2 to 18 atoms): 10 to 70 s each on 4 vCPUs (AMD EPYC).", "ωB97X-D3(BJ) relaxations and vibrations, and single points in four functionals, in PySCF, 2 runs (14 to 18 atoms): 940 to 2,206 s each on 8 vCPUs (AMD EPYC).", "ωB97X-D3(BJ) relaxations and vibrations, and single points in four functionals, in PySCF, 2 runs (2 to 6 atoms): 8 to 35 s each on 4 vCPUs (AMD EPYC).", "search for a reaction's path, with the learned potential OrbMol-v2, 2 runs (20 atoms): 875 to 1,948 s each on 16 vCPUs (AMD EPYC).", "ωB97X-D3(BJ) saddle search and vibrations, and single points in four functionals, in PySCF, 2 runs (20 atoms): 1,525 to 8,258 s each on 16 vCPUs (AMD EPYC).", "ωB97X-D3(BJ) relaxation of a complex, its vibrations, and single points in four functionals, in PySCF, 2 runs (20 atoms): 2,369 to 2,593 s each on 16 vCPUs (Intel Xeon).", "CCSD(T) in a triple-zeta basis, and MP2 in that and a quadruple-zeta one, in PySCF, 2 runs (14 to 18 atoms): 2,905 to 6,239 s each on 32 vCPUs (AMD EPYC, Intel Xeon).", "CCSD(T) in a triple-zeta basis, and MP2 in that and a quadruple-zeta one, in PySCF, 2 runs (2 to 6 atoms): 4 to 22 s each on 4 vCPUs (AMD EPYC)."]}